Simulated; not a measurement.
{"material": "R-3m RbLuS₂(0001) on P4/nmm BaHI(001)", "family": "junctions of semiconductors and insulators", "design": {"substrate": "BaHI", "film": "RbLuS2", "fit": 1}, "method": "One abrupt interface between two stoichiometric slabs in vacuum, at 0 K, with the film strained to the substrate. Indices are on the axes of each space group's standard setting. Each crystal was relaxed beforehand in r²SCAN+rVV10 in VASP. The learned potential PET-MAD ranked its faces and endings, and with D3 chose the arrangement, and but for magnetic metals and some other magnets set the film's thinning and inner displacements and each slab's far face, which DFT holds as they are. r²SCAN+rVV10 in our DFT code (PAW, 480 eV, dipole correction) relaxed up to 6 Å on each side of the interface, and the same atoms of each slab alone, for up to three pairs of endings. The values are those of the pair with the highest work of separation less the cost of its two cuts, which is the potential's less what the bare slabs gain in DFT. Band edges are those of the unstrained bulk crystals in HSE06, plus any spin–orbit shift from r²SCAN in VASP, lined up by the atoms' potentials in each slab's middle, and followed to the interface along any field there.", "check_against_measurements": {"summary": "The valence offsets were compared with published measurements on 103 pairs, whatever face was measured, and the conduction offsets on 40, many of them derived from measured gaps. They were 0.91 and 0.93 eV off (root mean square). Half of the valence offsets were within 0.38 eV, but 19 missed by over 1 eV, and the worst by 3.9 eV. Sorted afterwards, those with a face that is said to be made neutral by a partly filled plane, or with a warning of a field, did no better than predicting no change, and those with a gap of over 6 eV were about 1.2 eV off. The work and the dipole are unchecked. About a fifth of the library was added after this comparison: most of its magnets, ordered alloys and semimetals, every crystal of over 24 atoms, and those with Pr, Nd or a noble gas.", "properties": {"valence offset": {"bar": "missed, with a mean error in a change of 0.92 eV, against a bar of 0.35 and 1.76 for predicting no change", "least_change_taken_as_resolved": "0.95 eV"}, "conduction offset": {"bar": "missed, with a mean error in a change of 0.70 eV, against a bar of 0.35 and 1.42 for predicting no change", "least_change_taken_as_resolved": "0.95 eV"}}}, "known_limit": "Where our DFT code holds a lanthanide's 4f shell in the core, it uses pslibrary's PAW files with an added f projector. That projector was set by agreement with VASP, so a repeat in VASP isn't wholly independent.", "warnings": ["The 4f electrons of Lu are held in the core, as for a trivalent atom, by pslibrary's PAW files with an added f projector that was set by agreement with VASP.", "Nothing tests how far the two crystals would react in time, or whether this interface could be grown. Other faces, endings or oxygen contents can give very different values."], "caution": "Some of these results are doubtful; see the notes after them.", "substrate": {"formula": "BaHI", "space_group": "P4/nmm", "lattice_lengths_A": [4.715, 4.715, 7.7], "face": "(001)", "cells_in_the_ending": 1, "outer_planes_before_relaxing": "I, Ba at 1.3 Å, H₂ at 2.6 Å", "on_the_relaxed_bare_face": "each element's outermost atom lies at a depth of 0.0 Å for I, 1.4 Å for Ba and 2.7 Å for H", "hse06_gap_eV": 3.49, "r2scan_rvv10_gap_without_spin_orbit_coupling_eV": 3.06, "spin_orbit_coupling_included": true, "bare_ionisation_energy_eV": 6.22, "bare_electron_affinity_eV": 2.73}, "film": {"formula": "RbLuS2", "space_group": "R-3m", "lattice_lengths_A": [3.949, 3.949, 22.801], "face": "(0001)", "cells_in_the_ending": 2, "outer_planes_before_relaxing": "Rb, S₂ at 2.4 Å", "on_the_relaxed_bare_face": "each element's outermost atom lies at a depth of 0.0 Å for Rb, 2.0 Å for S and 3.5 Å for Lu", "note": "The lattice lengths are the unstrained crystal's, and the bare levels the strained film's.", "hse06_gap_eV": 3.23, "r2scan_rvv10_gap_without_spin_orbit_coupling_eV": 2.69, "spin_orbit_coupling_included": true, "bare_ionisation_energy_eV": 1.79, "bare_electron_affinity_eV": -1.44}, "fit": "10 cells of RbLuS₂(0001) on 6 of BaHI(001), with [1-540] along [120], in 133.4 Å² and 228 atoms; the film is strained by +1.3% and −2.5% in the plane and +0.8% along its normal", "values": {"valence_offset_eV": 3.37, "conduction_offset_eV": 3.11, "work_of_separation_J_per_m2": 0.13, "shortest_distance_across_A": 3.85, "interface_dipole_eV": -1.06, "alignment": "staggered (type II), with the lower conduction edge in BaHI and the higher valence edge in RbLuS₂"}, "standard_errors": {"valence_offset_eV": 0.2, "conduction_offset_eV": 0.2, "interface_dipole_eV": 0.2}, "definitions": {"valence_offset_eV": "The film's valence edge less the substrate's.", "conduction_offset_eV": "The film's conduction edge less the substrate's.", "work_of_separation_J_per_m2": "The energy to part the interface into two relaxed slabs, with the film still strained.", "shortest_distance_across_A": "The shortest distance between an atom of the substrate and one of the film.", "interface_dipole_eV": "How far joining raises the film's levels against the substrate's, from where a common vacuum level puts them.", "standard_errors": "Rough allowances for tied endings, a field in a slab, charge in r²SCAN's bands or a semimetal's gap on the k-mesh. They aren't statistical, and leave out the method's own error."}, "search": ["the learned potential PET-MAD, with D3's dispersion, relaxed 32 placings, and has a work of separation of 0.28 J/m² for this one", "BaHI ends, before relaxing and in one cell of its face, in I, Ba at 1.3 Å, H₂ at 2.6 Å", "RbLuS₂(0001) is made neutral by a partly filled outer plane, and ends, before relaxing and in 2 cells of its face, in Rb, S₂ at 2.4 Å"], "other_endings": [], "bonding": "shortest distance across 3.85 Å (Rb–I, the film's atom first); contacts within 1.17 times their covalent radii and 0.7 Å of both atoms' shortest: Rb–I 3.7 per nm² at 3.85–4.12 Å", "structure": {"cell_A": [[4.715, 9.429, 0.0], [-9.429, 9.429, 0.0], [0.0, 0.0, 60.48]], "symbols": "I Ba H H Ba I I Ba H H Ba I I Ba H H Ba I I Ba H H Ba I I Ba H H Ba I I Ba H H Ba I I Ba H H Ba I I Ba H H Ba I I Ba H H Ba I I Ba H H Ba I I Ba H H Ba I I Ba H H Ba I I Ba H H Ba I I Ba H H Ba I I Ba H H Ba I I Ba H H Ba I I Ba H H Ba I I Ba H H Ba I Rb S S Lu Lu S S Rb Rb S S Lu Lu S S Rb Rb S S Lu Lu S S Rb Rb S S Lu Lu S S Rb Rb S S Lu Lu S S Rb Rb S S Lu Lu S S Rb Rb S S Lu Lu S S Rb Rb S S Lu Lu S S Rb Rb S S Lu Lu S S Rb Rb S S Lu Lu S S Rb Rb S S Lu Lu S S Rb Rb S S Lu Lu S S Rb Rb S S Lu Lu S S Rb Rb S S Lu Lu S S Rb Rb S S Lu Lu S S Rb", "substrate_atoms": 108, "positions_from_the_learned_potential_A": [[-2.36, 4.71, 6.93], [-4.71, 7.07, 8.34], [0.0, 14.14, 9.64], [-2.36, 7.07, 9.64], [-2.36, 4.72, 10.97], [-4.71, 7.07, 12.23], [-2.36, 4.71, 14.68], [-4.71, 7.07, 15.97], [-4.71, 4.71, 17.31], [-2.36, 7.07, 17.31], [-2.36, 4.71, 18.64], [-4.71, 7.07, 19.93], [-2.36, 4.71, 22.38], [-4.72, 7.08, 23.57], [-0.02, 14.15, 24.98], [-2.37, 7.08, 24.95], [-2.35, 4.71, 26.16], [-4.66, 7.1, 27.81], [-2.36, 9.43, 6.93], [-4.71, 11.79, 8.34], [-4.71, 9.43, 9.64], [-2.36, 11.78, 9.64], [-2.36, 9.43, 10.97], [-4.71, 11.79, 12.23], [-2.36, 9.43, 14.68], [-4.71, 11.79, 15.97], [-4.71, 9.43, 17.31], [-2.36, 11.79, 17.31], [-2.36, 9.43, 18.64], [-4.71, 11.79, 19.93], [-2.36, 9.43, 22.38], [-4.72, 11.79, 23.57], [-4.72, 9.43, 24.99], [-2.36, 11.8, 24.99], [-2.33, 9.42, 26.19], [-4.71, 11.78, 27.79], [-2.36, 14.14, 6.93], [-4.71, 16.5, 8.34], [-4.71, 14.14, 9.64], [-2.36, 16.5, 9.64], [-2.36, 14.15, 10.97], [-4.71, 16.5, 12.23], [-2.36, 14.14, 14.68], [-4.71, 16.5, 15.97], [-4.71, 14.14, 17.31], [-7.07, 7.07, 17.31], [-2.36, 14.14, 18.64], [-4.71, 16.5, 19.93], [-2.36, 14.14, 22.38], [-4.71, 16.49, 23.57], [-4.71, 14.13, 25.0], [-2.35, 16.49, 25.01], [-2.34, 14.14, 26.26], [-4.75, 16.46, 27.76], [-7.07, 9.43, 6.93], [-0.0, 2.36, 8.34], [-4.71, 18.86, 9.64], [-7.08, 11.78, 9.64], [-7.08, 9.43, 10.97], [-0.0, 2.36, 12.23], [-7.07, 9.43, 14.68], [-0.0, 2.36, 15.97], [0.0, 0.0, 17.31], [-7.07, 11.79, 17.31], [-7.07, 9.43, 18.64], [-0.0, 2.36, 19.93], [-7.07, 9.43, 22.38], [0.0, 2.35, 23.56], [-4.7, 18.84, 24.97], [-7.07, 11.77, 24.98], [-7.08, 9.43, 26.25], [-0.05, 2.33, 27.73], [2.36, 4.71, 6.93], [-0.0, 7.07, 8.34], [0.0, 4.71, 9.64], [2.35, 7.07, 9.64], [2.35, 4.72, 10.97], [0.0, 7.07, 12.23], [2.36, 4.71, 14.68], [0.0, 7.07, 15.97], [-0.0, 4.71, 17.31], [2.36, 7.07, 17.31], [2.36, 4.71, 18.64], [0.0, 7.07, 19.93], [2.36, 4.71, 22.38], [-0.01, 7.07, 23.56], [-0.0, 4.7, 24.94], [2.35, 7.06, 24.95], [2.32, 4.72, 26.19], [-0.01, 7.06, 27.76], [2.36, 9.43, 6.93], [-0.0, 11.79, 8.34], [0.0, 9.43, 9.64], [2.35, 11.78, 9.64], [2.35, 9.43, 10.97], [-0.0, 11.79, 12.23], [2.36, 9.43, 14.68], [-0.0, 11.79, 15.97], [-0.0, 9.43, 17.31], [-2.36, 2.36, 17.31], [2.36, 9.43, 18.64], [-0.0, 11.79, 19.93], [2.36, 9.43, 22.38], [-0.01, 11.8, 23.56], [-0.01, 9.43, 24.94], [2.35, 11.78, 24.93], [2.34, 9.43, 26.14], [0.06, 11.78, 27.78], [-2.39, 2.5, 53.55], [0.16, 11.29, 51.47], [-0.77, 0.91, 51.48], [-0.12, 3.1, 50.03], [1.73, 9.7, 50.0], [-2.31, 2.46, 48.55], [-7.99, 10.94, 48.55], [-0.72, 0.86, 46.23], [0.22, 11.24, 46.23], [1.79, 9.67, 43.85], [-0.1, 3.07, 43.85], [-0.41, 9.04, 42.4], [-2.29, 2.44, 42.4], [-0.71, 0.86, 40.95], [0.23, 11.23, 40.95], [-0.09, 3.06, 38.57], [1.79, 9.67, 38.57], [-2.27, 2.39, 36.29], [-0.36, 9.0, 36.29], [0.25, 11.18, 34.77], [-0.65, 0.82, 34.82], [-0.03, 3.0, 33.38], [1.86, 9.61, 33.37], [-2.2, 2.34, 31.19], [3.27, 8.16, 53.55], [1.11, 7.51, 51.47], [-4.54, 16.0, 51.48], [-8.61, 8.76, 50.03], [2.67, 5.92, 50.0], [3.34, 8.12, 48.55], [-7.04, 7.17, 48.55], [-4.49, 15.95, 46.23], [1.16, 7.46, 46.23], [2.73, 5.9, 43.85], [-8.59, 8.73, 43.85], [0.54, 5.26, 42.4], [3.36, 8.09, 42.4], [-4.49, 15.94, 40.95], [1.17, 7.46, 40.95], [-8.58, 8.72, 38.57], [2.74, 5.89, 38.57], [3.39, 8.05, 36.3], [0.58, 5.23, 36.3], [1.2, 7.41, 34.79], [-4.42, 15.91, 34.83], [-8.51, 8.66, 33.39], [2.81, 5.83, 33.38], [3.47, 7.98, 31.25], [-5.22, 13.82, 53.55], [-7.38, 13.17, 51.47], [-3.6, 12.23, 51.48], [-2.95, 14.42, 50.03], [-5.81, 11.58, 50.0], [-5.14, 13.78, 48.55], [-1.39, 12.83, 48.55], [-3.55, 12.18, 46.23], [-7.32, 13.12, 46.23], [-5.76, 11.56, 43.85], [-2.93, 14.39, 43.85], [-7.95, 10.92, 42.4], [-5.12, 13.75, 42.4], [-3.54, 12.17, 40.95], [-7.32, 13.12, 40.95], [-2.92, 14.38, 38.57], [-5.75, 11.55, 38.57], [-5.09, 13.71, 36.3], [-7.9, 10.89, 36.3], [-7.29, 13.07, 34.79], [-3.48, 12.13, 34.82], [-2.85, 14.32, 33.39], [-5.68, 11.5, 33.38], [-4.95, 13.68, 31.22], [-4.28, 10.04, 53.55], [-6.44, 9.4, 51.47], [-2.66, 8.46, 51.48], [-2.01, 10.64, 50.03], [-4.87, 7.81, 50.0], [-4.2, 10.01, 48.55], [-0.44, 9.06, 48.55], [-2.61, 8.41, 46.23], [-6.38, 9.35, 46.23], [-4.81, 7.79, 43.85], [-1.98, 10.61, 43.85], [-7.01, 7.15, 42.4], [-4.18, 9.98, 42.4], [-2.6, 8.4, 40.95], [-6.37, 9.34, 40.95], [-1.98, 10.61, 38.57], [-4.81, 7.78, 38.57], [-4.15, 9.94, 36.3], [-6.95, 7.12, 36.3], [-6.34, 9.3, 34.79], [-2.54, 8.36, 34.81], [-1.93, 10.54, 33.36], [-4.74, 7.72, 33.38], [-4.17, 9.88, 31.21], [-3.34, 6.27, 53.55], [-5.49, 5.63, 51.47], [-1.71, 4.68, 51.48], [-1.06, 6.87, 50.03], [-3.93, 4.04, 50.0], [-3.26, 6.24, 48.55], [0.5, 5.29, 48.55], [-1.66, 4.64, 46.23], [-5.44, 5.58, 46.23], [-3.87, 4.01, 43.85], [-1.04, 6.84, 43.85], [-1.35, 12.81, 42.4], [-3.24, 6.21, 42.4], [-1.66, 4.63, 40.95], [-5.43, 5.57, 40.95], [-1.04, 6.84, 38.57], [-3.86, 4.01, 38.57], [-3.2, 6.17, 36.3], [-1.3, 12.77, 36.29], [-5.4, 5.52, 34.79], [-1.6, 4.59, 34.82], [-0.96, 6.77, 33.38], [-3.79, 3.95, 33.36], [-3.12, 6.14, 31.23]], "relaxed_positions_A": [[-2.36, 4.71, 6.93], [-4.71, 7.07, 8.34], [0.0, 14.14, 9.64], [-2.36, 7.07, 9.64], [-2.36, 4.72, 10.97], [-4.71, 7.07, 12.23], [-2.36, 4.71, 14.68], [-4.71, 7.07, 15.97], [-4.71, 4.71, 17.31], [-2.36, 7.07, 17.31], [-2.36, 4.71, 18.64], [-4.71, 7.07, 19.93], [-2.36, 4.71, 22.38], [-4.72, 7.08, 23.64], [-0.01, 14.16, 24.99], [-2.36, 7.08, 24.98], [-2.35, 4.71, 26.26], [-4.68, 7.1, 27.75], [-2.36, 9.43, 6.93], [-4.71, 11.79, 8.34], [-4.71, 9.43, 9.64], [-2.36, 11.78, 9.64], [-2.36, 9.43, 10.97], [-4.71, 11.79, 12.23], [-2.36, 9.43, 14.68], [-4.71, 11.79, 15.97], [-4.71, 9.43, 17.31], [-2.36, 11.79, 17.31], [-2.36, 9.43, 18.64], [-4.71, 11.79, 19.93], [-2.36, 9.43, 22.38], [-4.71, 11.79, 23.65], [-4.72, 9.44, 25.01], [-2.36, 11.8, 25.01], [-2.33, 9.43, 26.3], [-4.71, 11.78, 27.76], [-2.36, 14.14, 6.93], [-4.71, 16.5, 8.34], [-4.71, 14.14, 9.64], [-2.36, 16.5, 9.64], [-2.36, 14.15, 10.97], [-4.71, 16.5, 12.23], [-2.36, 14.14, 14.68], [-4.71, 16.5, 15.97], [-4.71, 14.14, 17.31], [-7.07, 7.07, 17.31], [-2.36, 14.14, 18.64], [-4.71, 16.5, 19.93], [-2.36, 14.14, 22.38], [-4.71, 16.49, 23.65], [-4.71, 14.13, 25.01], [-2.35, 16.5, 25.02], [-2.34, 14.14, 26.33], [-4.74, 16.47, 27.73], [-7.07, 9.43, 6.93], [-0.0, 2.36, 8.34], [-4.71, 18.86, 9.64], [-7.08, 11.78, 9.64], [-7.08, 9.43, 10.97], [0.0, 2.36, 12.23], [-7.07, 9.43, 14.68], [0.0, 2.36, 15.97], [0.0, 0.0, 17.31], [-7.07, 11.79, 17.31], [-7.07, 9.43, 18.64], [0.0, 2.36, 19.93], [-7.07, 9.43, 22.38], [0.0, 2.35, 23.64], [-4.7, 18.84, 25.0], [-7.07, 11.77, 25.01], [-7.08, 9.43, 26.33], [-0.04, 2.34, 27.73], [2.36, 4.71, 6.93], [-0.0, 7.07, 8.34], [0.0, 4.71, 9.64], [2.35, 7.07, 9.64], [2.35, 4.72, 10.97], [0.0, 7.07, 12.23], [2.36, 4.71, 14.68], [0.0, 7.07, 15.97], [0.0, 4.71, 17.31], [2.36, 7.07, 17.31], [2.36, 4.71, 18.64], [0.0, 7.07, 19.93], [2.36, 4.71, 22.38], [-0.0, 7.07, 23.64], [0.0, 4.7, 24.98], [2.36, 7.06, 24.98], [2.33, 4.71, 26.3], [-0.01, 7.07, 27.71], [2.36, 9.43, 6.93], [-0.0, 11.79, 8.34], [0.0, 9.43, 9.64], [2.35, 11.78, 9.64], [2.35, 9.43, 10.97], [0.0, 11.79, 12.23], [2.36, 9.43, 14.68], [0.0, 11.79, 15.97], [0.0, 9.43, 17.31], [-2.36, 2.36, 17.31], [2.36, 9.43, 18.64], [0.0, 11.79, 19.93], [2.36, 9.43, 22.38], [-0.0, 11.79, 23.64], [-0.0, 9.43, 24.97], [2.36, 11.78, 24.97], [2.34, 9.42, 26.26], [0.05, 11.79, 27.73], [-2.39, 2.5, 53.55], [0.17, 11.28, 51.47], [-0.77, 0.91, 51.48], [-0.11, 3.1, 50.03], [1.74, 9.69, 50.0], [-2.31, 2.46, 48.55], [-7.98, 10.94, 48.55], [-0.71, 0.86, 46.23], [0.23, 11.23, 46.23], [1.79, 9.67, 43.85], [-0.09, 3.07, 43.85], [-0.4, 9.03, 42.4], [-2.29, 2.43, 42.4], [-0.71, 0.86, 40.95], [0.23, 11.23, 40.95], [-0.09, 3.06, 38.57], [1.8, 9.66, 38.57], [-2.27, 2.4, 36.22], [-0.36, 9.01, 36.22], [0.25, 11.19, 34.74], [-0.65, 0.82, 34.78], [-0.03, 3.0, 33.33], [1.85, 9.6, 33.32], [-2.2, 2.35, 31.24], [3.27, 8.16, 53.55], [1.11, 7.51, 51.47], [-4.54, 16.0, 51.48], [-8.6, 8.76, 50.03], [2.68, 5.92, 50.0], [3.35, 8.12, 48.55], [-7.04, 7.17, 48.55], [-4.49, 15.95, 46.23], [1.17, 7.46, 46.23], [2.74, 5.9, 43.85], [-8.58, 8.73, 43.85], [0.54, 5.26, 42.4], [3.37, 8.09, 42.4], [-4.48, 15.94, 40.95], [1.18, 7.46, 40.95], [-8.57, 8.72, 38.57], [2.74, 5.89, 38.57], [3.39, 8.06, 36.22], [0.58, 5.23, 36.22], [1.19, 7.41, 34.75], [-4.42, 15.91, 34.78], [-8.51, 8.66, 33.33], [2.8, 5.83, 33.32], [3.46, 8.0, 31.25], [-5.21, 13.81, 53.55], [-7.37, 13.17, 51.47], [-3.59, 12.23, 51.48], [-2.94, 14.41, 50.03], [-5.81, 11.58, 50.0], [-5.13, 13.78, 48.55], [-1.38, 12.83, 48.55], [-3.54, 12.18, 46.23], [-7.32, 13.12, 46.23], [-5.75, 11.56, 43.85], [-2.92, 14.38, 43.85], [-7.94, 10.92, 42.4], [-5.12, 13.75, 42.4], [-3.54, 12.17, 40.95], [-7.31, 13.11, 40.95], [-2.92, 14.38, 38.57], [-5.74, 11.55, 38.57], [-5.09, 13.71, 36.22], [-7.9, 10.89, 36.22], [-7.29, 13.07, 34.75], [-3.48, 12.14, 34.77], [-2.85, 14.32, 33.33], [-5.69, 11.49, 33.32], [-5.0, 13.67, 31.24], [-4.27, 10.04, 53.55], [-6.43, 9.4, 51.47], [-2.65, 8.45, 51.48], [-2.0, 10.64, 50.03], [-4.86, 7.81, 50.0], [-4.19, 10.01, 48.55], [-0.44, 9.06, 48.55], [-2.6, 8.41, 46.23], [-6.37, 9.35, 46.23], [-4.81, 7.78, 43.85], [-1.98, 10.61, 43.85], [-7.0, 7.15, 42.4], [-4.17, 9.98, 42.4], [-2.59, 8.4, 40.95], [-6.37, 9.34, 40.95], [-1.97, 10.61, 38.57], [-4.8, 7.78, 38.57], [-4.15, 9.94, 36.22], [-6.96, 7.12, 36.22], [-6.35, 9.3, 34.75], [-2.54, 8.37, 34.77], [-1.92, 10.55, 33.31], [-4.75, 7.72, 33.32], [-4.11, 9.88, 31.23], [-3.33, 6.27, 53.55], [-5.49, 5.63, 51.47], [-1.71, 4.68, 51.48], [-1.06, 6.87, 50.03], [-3.92, 4.04, 50.0], [-3.25, 6.23, 48.55], [0.51, 5.28, 48.55], [-1.66, 4.63, 46.23], [-5.43, 5.58, 46.23], [-3.86, 4.01, 43.85], [-1.04, 6.84, 43.85], [-1.34, 12.81, 42.4], [-3.23, 6.21, 42.4], [-1.65, 4.63, 40.95], [-5.42, 5.57, 40.95], [-1.03, 6.83, 38.57], [-3.86, 4.01, 38.57], [-3.21, 6.17, 36.22], [-1.3, 12.78, 36.22], [-5.4, 5.53, 34.75], [-1.59, 4.59, 34.78], [-0.97, 6.78, 33.33], [-3.8, 3.95, 33.32], [-3.12, 6.13, 31.25]], "largest_force_eV_per_A": 0.018}, "notes_on_the_results": {"warnings": ["The slab of BaHI carries a field, by which its levels are put 0.14 eV lower at the interface than in its middle. The values are less sure for that.", "Alone, the slab of RbLuS₂ has states deep in its gap, as a face that isn't fully reconstructed does. Its bare levels, the dipole and the work may therefore be far from a real surface's, and so may the line-up where the crystals hardly bond.", "In r²SCAN's narrower gaps the two crystals' bands overlap, so charge that passes between them may make the offsets too small."]}, "run_times": ["structure search with the learned potential PET-MAD and D3 (228 atoms): 188 s on 16 vCPUs (AMD EPYC).", "r²SCAN+rVV10 potentials and edges of a bulk crystal in our DFT code (6 atoms): 5 s on 16 vCPUs (Intel Xeon).", "HSE06 band edges of a bulk crystal in our DFT code (6 atoms): 8 s on 16 vCPUs (AMD EPYC).", "r²SCAN+rVV10 potentials and edges of a bulk crystal in our DFT code (4 atoms): 9 s on 16 vCPUs (AMD EPYC).", "HSE06 band edges of a bulk crystal in our DFT code (4 atoms): 22 s on 16 vCPUs (AMD EPYC).", "r²SCAN+rVV10 relaxation of a slab in our DFT code (228 atoms): 3,763 s on 60 vCPUs (Intel Xeon).", "r²SCAN+rVV10 single point of a slab in our DFT code (228 atoms): 1,085 s on 60 vCPUs (Intel Xeon).", "r²SCAN+rVV10 relaxation of a slab in our DFT code (108 atoms): 83 s on 16 vCPUs (Intel Xeon).", "r²SCAN+rVV10 single point of a slab in our DFT code (108 atoms): 85 s on 16 vCPUs (Intel Xeon).", "r²SCAN+rVV10 relaxation of a slab in our DFT code (120 atoms): 521 s on 16 vCPUs (Intel Xeon).", "r²SCAN+rVV10 single point of a slab in our DFT code (120 atoms): 378 s on 16 vCPUs (Intel Xeon)."]}